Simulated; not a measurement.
{"material": "Fm-3m AcH₂(110) on Pbcn MgTe₂O₅(001)", "family": "metals on semiconductors and insulators", "design": {"substrate": "MgTe2O5", "film": "AcH2", "fit": 1}, "method": "One abrupt interface between two stoichiometric slabs in vacuum, at 0 K, with the film strained to the substrate. Indices are on the axes of each space group's standard setting. Each crystal was relaxed beforehand in r²SCAN+rVV10 in VASP. The learned potential PET-MAD ranked its faces and endings, and with D3 chose the arrangement, and but for magnetic metals and some other magnets set the film's thinning and inner displacements and each slab's far face, which DFT holds as they are. r²SCAN+rVV10 in our DFT code (PAW, 480 eV, dipole correction) relaxed up to 6 Å on each side of the interface, and the same atoms of each slab alone, for up to three pairs of endings. The values are those of the pair with the highest work of separation less the cost of its two cuts, which is the potential's less what the bare slabs gain in DFT. Band edges are those of the unstrained bulk crystals in HSE06, plus any spin–orbit shift from r²SCAN in VASP, lined up by the atoms' potentials in each slab's middle, and followed to the interface along any field there.", "check_against_measurements": {"summary": "The barriers were compared with published measurements on 249 pairs, whatever face was measured and with a pair's two barriers related by its measured gap, and were 0.45 eV off for electrons and 0.53 for holes (root mean square), with the largest misses on wide gaps. Their differences between two substrates under one metal beat predicting none, though for electrons only narrowly without the gaps of over 5 eV, but those between two metals on one substrate didn't: they were 0.44 eV off against 0.38, though 70% of those measured at 0.2 eV or more had the right sign. The works were compared with those of 62 pairs, mostly from liquid drops on ceramics or glass and then raised by 28% (the median by which the solid metals' calculated surface energies exceed their liquids' measured surface tensions), and were 0.76 J/m² too high on average, most of all on nitrides, SiC and diamond, and their differences were worse than predicting none (1.04 against 0.54 J/m²). The dipole is unchecked. Where two metals' barriers were calculated to differ by 0.65 eV or more, the measured difference was typically a third of that, so a ranking of metals is the calculation's, and may not hold in real contacts. The 25 electron barriers that were calculated at 0.6 eV or less, with 1.5 eV or more for holes, were 0.5 eV too low on average. About a fifth of the library was added after this comparison: most of its magnets, ordered alloys and semimetals, every crystal of over 24 atoms, and those with Pr, Nd or a noble gas. Eleven electron barriers with those metals, seven of them Cr's, were then 0.77 eV off, or 0.43 without Cr on BN, which was 2.2 eV too low. Three more were stopped unfinished.", "properties": {"electron barrier": {"bar": "missed, with an error in a change of substrate of 0.63 eV, against a bar of 0.40 and 1.31 for predicting no change", "least_change_taken_as_resolved": "0.65 eV"}, "hole barrier": {"bar": "missed, with an error in a change of substrate of 0.80 eV, against a bar of 0.40 and 1.71 for predicting no change", "least_change_taken_as_resolved": "0.8 eV"}}, "failed": {"a barrier's change between two metals on one substrate": "an error of 0.44 eV, against a bar of 0.40 and 0.38 for predicting no change", "work of separation": "an error in a change of 1.04 J/m², against a bar of 0.45 and 0.54 for predicting no change"}}, "known_limit": "Against measurements of liquid metals on crystals with a gap, this method's works of separation did worse than predicting no change. They are those of ideal, clean faces, and can be many times the measured ones, above all on diamond, SiC and nitrides.", "warnings": ["Only those faces of MgTe₂O₅ that have small cells were tried, so it may have one of lower energy.", "Nothing tests how far the two crystals would react in time, or whether this interface could be grown. Other faces, endings or oxygen contents can give very different values."], "caution": "Some of these results are doubtful; see the notes after them.", "substrate": {"formula": "MgTe2O5", "space_group": "Pbcn", "lattice_lengths_A": [7.217, 10.587, 5.939], "face": "(001)", "cells_in_the_ending": 1, "outer_planes_before_relaxing": "Te₂O₂, O₂ at 1.1 Å, Mg₂O₂ at 1.5 Å, O₂ at 1.8 Å (the cut goes through a plane of Te₄O₂, and leaves it partly filled, with Te₂O₂)", "on_the_relaxed_bare_face": "each element's outermost atom lies at a depth of 0.0 Å for Te, 0.4 Å for O and 1.5 Å for Mg", "hse06_gap_eV": 3.27, "r2scan_rvv10_gap_without_spin_orbit_coupling_eV": 2.68, "spin_orbit_coupling_included": true, "bare_ionisation_energy_eV": 5.12, "bare_electron_affinity_eV": 1.85}, "film": {"formula": "AcH2", "space_group": "Fm-3m", "lattice_lengths_A": [5.901, 5.901, 5.901], "face": "(110)", "cells_in_the_ending": 1, "outer_planes_before_relaxing": "AcH₂, AcH₂ at 2.1 Å", "on_the_relaxed_bare_face": "each element's outermost atom lies at a depth of 0.0 Å for H and 0.1 Å for Ac", "note": "The lattice lengths are the unstrained crystal's, and the bare levels the strained film's.", "bare_work_function_eV": 1.8}, "fit": "3 cells of AcH₂(110) on 1 of MgTe₂O₅(001), with [1-1-2] along [100], in 76.4 Å² and 166 atoms; the film is strained by +3.6% and −0.1% in the plane and −0.6% along its normal", "values": {"electron_barrier_eV": 1.59, "hole_barrier_eV": 1.68, "work_of_separation_J_per_m2": 4.07, "shortest_distance_across_A": 0.97, "interface_dipole_eV": -1.63}, "standard_errors": {}, "definitions": {"electron_barrier_eV": "The substrate's conduction edge less the Fermi level.", "hole_barrier_eV": "The Fermi level less the substrate's valence edge.", "work_of_separation_J_per_m2": "The energy to part the interface into two relaxed slabs, with the film still strained.", "shortest_distance_across_A": "The shortest distance between an atom of the substrate and one of the film.", "interface_dipole_eV": "How far joining raises the film's levels against the substrate's, from where a common vacuum level puts them."}, "search": ["the learned potential PET-MAD, with D3's dispersion, relaxed 32 placings, and has a work of separation of 2.29 J/m² for this one", "MgTe₂O₅ ends, before relaxing and in one cell of its face, in Te₂O₂, O₂ at 1.1 Å, Mg₂O₂ at 1.5 Å, O₂ at 1.8 Å (the cut goes through a plane of Te₄O₂, and leaves it partly filled, with Te₂O₂)", "AcH₂ ends, before relaxing and in one cell of its face, in AcH₂, AcH₂ at 2.1 Å"], "other_endings": [], "bonding": "shortest distance across 0.97 Å (H–O, the film's atom first); contacts within 1.17 times their covalent radii and 0.7 Å of both atoms' shortest: H–O 1.3 per nm² at 0.97 Å, Ac–O 14.4 per nm² at 2.30–2.89 Å, Ac–Te 6.5 per nm² at 3.16–3.42 Å", "structure": {"cell_A": [[7.217, 0.0, 0.0], [0.0, 10.587, 0.0], [0.0, 0.0, 46.08]], "symbols": "Te Te O O O O Mg Mg O O O O O O Te Te Te Te O O O O Mg Mg O O O O O O Te Te Te Te O O O O Mg Mg O O O O O O Te Te Te Te O O O O Mg Mg O O O O O O Te Te Te Te O O O O Mg Mg O O O O O O Te Te Te Te O O O O Mg Mg O O O O O O Te Te Te Te O O O O Mg Mg O O O O O O Te Te Ac H H Ac H H Ac H H Ac H H Ac H H Ac H H Ac H H Ac H H Ac H H Ac H H Ac H H Ac H H Ac H H Ac H H Ac H H Ac H H Ac H H Ac H H", "substrate_atoms": 112, "positions_from_the_learned_potential_A": [[4.75, 9.12, 6.71], [6.07, 3.82, 6.71], [6.33, 9.99, 7.05], [4.5, 4.7, 7.05], [4.92, 7.53, 7.7], [5.9, 2.23, 7.7], [0.07, 0.66, 8.24], [3.53, 5.96, 8.24], [0.08, 4.67, 7.92], [3.53, 9.96, 7.92], [1.46, 2.1, 8.46], [2.14, 7.39, 8.46], [2.52, 4.59, 9.29], [1.08, 9.88, 9.29], [0.97, 3.57, 9.47], [2.63, 8.86, 9.47], [6.29, 6.94, 9.56], [4.53, 1.65, 9.56], [4.69, 6.04, 9.9], [6.14, 0.74, 9.9], [5.9, 8.44, 10.64], [4.93, 3.15, 10.63], [0.02, 9.98, 11.05], [3.59, 4.69, 11.05], [0.02, 5.95, 11.02], [3.59, 0.65, 11.02], [2.18, 3.14, 11.44], [1.42, 8.43, 11.44], [1.07, 0.7, 12.23], [2.53, 5.99, 12.23], [2.65, 1.64, 12.49], [0.96, 6.93, 12.49], [4.57, 8.95, 12.56], [6.26, 3.65, 12.56], [6.14, 9.89, 12.82], [4.68, 4.6, 12.82], [4.99, 7.46, 13.61], [5.84, 2.17, 13.61], [0.0, 0.6, 14.01], [3.61, 5.89, 14.01], [0.0, 4.64, 14.01], [3.61, 9.94, 14.01], [1.38, 2.17, 14.4], [2.23, 7.46, 14.4], [2.53, 4.6, 15.2], [1.07, 9.89, 15.2], [0.96, 3.65, 15.46], [2.65, 8.95, 15.46], [6.26, 6.93, 15.53], [4.57, 1.64, 15.53], [4.68, 5.99, 15.79], [6.14, 0.7, 15.79], [5.84, 8.42, 16.58], [4.99, 3.13, 16.58], [0.0, 9.99, 16.98], [3.61, 4.7, 16.98], [0.0, 5.94, 16.98], [3.61, 0.65, 16.98], [2.23, 3.13, 17.37], [1.38, 8.42, 17.37], [1.07, 0.7, 18.17], [2.53, 5.99, 18.17], [2.65, 1.64, 18.43], [0.96, 6.93, 18.43], [4.57, 8.95, 18.5], [6.26, 3.65, 18.5], [6.14, 9.89, 18.76], [4.68, 4.6, 18.76], [4.99, 7.46, 19.55], [5.84, 2.17, 19.55], [0.0, 0.6, 19.95], [3.61, 5.89, 19.95], [0.0, 4.64, 19.95], [3.61, 9.94, 19.95], [1.38, 2.17, 20.34], [2.23, 7.46, 20.34], [2.53, 4.6, 21.14], [1.07, 9.89, 21.14], [0.96, 3.65, 21.4], [2.65, 8.95, 21.4], [6.26, 6.93, 21.47], [4.57, 1.64, 21.47], [4.72, 5.91, 21.7], [6.14, 0.67, 21.71], [5.76, 8.38, 22.52], [5.06, 3.14, 22.44], [7.07, 9.92, 22.89], [3.73, 4.62, 22.89], [0.05, 5.85, 23.04], [3.62, 0.65, 23.07], [2.29, 3.14, 23.39], [1.3, 8.38, 23.22], [1.01, 0.69, 24.21], [2.79, 6.07, 24.12], [2.64, 1.61, 24.41], [1.1, 6.85, 24.29], [4.42, 8.98, 24.89], [6.47, 3.63, 24.59], [5.92, 10.07, 24.63], [4.81, 4.49, 24.66], [5.29, 7.44, 25.61], [6.01, 2.29, 25.93], [7.07, 0.41, 25.89], [4.01, 5.88, 25.84], [0.27, 4.8, 25.73], [3.76, 9.77, 26.52], [1.22, 1.43, 27.05], [2.62, 6.75, 27.13], [5.17, 5.19, 27.34], [0.27, 9.26, 27.01], [1.5, 3.36, 27.77], [3.99, 7.58, 28.45], [0.28, 3.38, 39.33], [0.18, 0.85, 39.37], [5.19, 2.4, 39.37], [3.89, 3.38, 37.42], [6.29, 4.29, 37.43], [1.48, 2.47, 37.43], [0.28, 3.38, 35.33], [0.27, 0.77, 35.37], [5.1, 2.46, 35.37], [3.9, 3.37, 33.3], [6.28, 4.29, 33.26], [1.53, 2.45, 33.31], [0.33, 3.32, 31.14], [0.28, 0.78, 31.43], [5.18, 2.4, 31.4], [5.02, 3.07, 28.01], [6.12, 4.32, 29.65], [2.17, 2.49, 29.16], [2.69, 6.91, 39.33], [2.59, 4.38, 39.37], [0.38, 5.93, 39.37], [6.29, 6.91, 37.42], [1.48, 7.82, 37.43], [3.89, 6.0, 37.43], [2.69, 6.91, 35.33], [2.67, 4.3, 35.37], [0.28, 5.98, 35.37], [6.25, 6.92, 33.32], [1.41, 7.88, 33.33], [3.88, 5.98, 33.28], [2.55, 6.99, 31.28], [2.64, 4.41, 31.36], [0.33, 5.9, 31.41], [7.07, 6.82, 27.35], [1.08, 7.94, 29.44], [3.93, 6.12, 29.33], [5.09, 10.44, 39.33], [4.99, 7.9, 39.37], [2.78, 9.45, 39.37], [1.48, 10.44, 37.42], [3.88, 0.76, 37.43], [6.29, 9.53, 37.43], [5.09, 10.43, 35.33], [5.08, 7.83, 35.37], [2.69, 9.51, 35.37], [1.52, 10.46, 33.33], [3.95, 0.74, 33.2], [6.31, 9.55, 33.27], [5.2, 10.49, 31.07], [4.96, 7.89, 31.38], [2.75, 9.59, 31.21], [1.97, 10.12, 28.23], [4.02, 0.82, 29.18], [6.46, 1.66, 29.57]], "relaxed_positions_A": [[4.75, 9.12, 6.71], [6.07, 3.82, 6.71], [6.33, 9.99, 7.05], [4.5, 4.7, 7.05], [4.92, 7.53, 7.7], [5.9, 2.23, 7.7], [0.07, 0.66, 8.24], [3.53, 5.96, 8.24], [0.08, 4.67, 7.92], [3.53, 9.96, 7.92], [1.46, 2.1, 8.46], [2.14, 7.39, 8.46], [2.52, 4.59, 9.29], [1.08, 9.88, 9.29], [0.97, 3.57, 9.47], [2.63, 8.86, 9.47], [6.29, 6.94, 9.56], [4.53, 1.65, 9.56], [4.69, 6.04, 9.9], [6.14, 0.74, 9.9], [5.9, 8.44, 10.64], [4.93, 3.15, 10.63], [0.02, 9.98, 11.05], [3.59, 4.69, 11.05], [0.02, 5.95, 11.02], [3.59, 0.65, 11.02], [2.18, 3.14, 11.44], [1.42, 8.43, 11.44], [1.07, 0.7, 12.23], [2.53, 5.99, 12.23], [2.65, 1.64, 12.49], [0.96, 6.93, 12.49], [4.57, 8.95, 12.56], [6.26, 3.65, 12.56], [6.14, 9.89, 12.82], [4.68, 4.6, 12.82], [4.99, 7.46, 13.61], [5.84, 2.17, 13.61], [0.0, 0.6, 14.01], [3.61, 5.89, 14.01], [0.0, 4.64, 14.01], [3.61, 9.94, 14.01], [1.38, 2.17, 14.4], [2.23, 7.46, 14.4], [2.53, 4.6, 15.2], [1.07, 9.89, 15.2], [0.96, 3.65, 15.46], [2.65, 8.95, 15.46], [6.26, 6.93, 15.53], [4.57, 1.64, 15.53], [4.68, 5.99, 15.79], [6.14, 0.7, 15.79], [5.84, 8.42, 16.58], [4.99, 3.13, 16.58], [0.0, 9.99, 16.98], [3.61, 4.7, 16.98], [0.0, 5.94, 16.98], [3.61, 0.65, 16.98], [2.23, 3.13, 17.37], [1.38, 8.42, 17.37], [1.07, 0.7, 18.17], [2.53, 5.99, 18.17], [2.65, 1.64, 18.43], [0.96, 6.93, 18.43], [4.57, 8.95, 18.5], [6.26, 3.65, 18.5], [6.14, 9.89, 18.76], [4.68, 4.6, 18.76], [4.99, 7.46, 19.55], [5.84, 2.17, 19.55], [0.0, 0.6, 19.95], [3.61, 5.89, 19.95], [0.0, 4.64, 19.95], [3.61, 9.94, 19.95], [1.38, 2.17, 20.34], [2.23, 7.46, 20.34], [2.53, 4.6, 21.14], [1.07, 9.89, 21.14], [0.96, 3.65, 21.4], [2.65, 8.95, 21.4], [6.26, 6.93, 21.47], [4.57, 1.64, 21.47], [4.68, 6.0, 21.78], [6.13, 0.68, 21.72], [5.92, 8.43, 22.53], [4.99, 3.09, 22.54], [7.23, 10.01, 22.91], [3.65, 4.61, 22.92], [0.08, 5.95, 22.89], [3.58, 0.58, 22.95], [2.23, 3.07, 23.29], [1.46, 8.5, 23.37], [1.03, 0.73, 24.24], [2.63, 6.01, 24.09], [2.68, 1.57, 24.35], [1.04, 6.95, 24.34], [4.58, 9.04, 24.43], [6.29, 3.63, 24.91], [6.14, 10.01, 24.61], [4.52, 4.34, 24.98], [5.02, 7.64, 25.68], [5.92, 2.23, 26.17], [7.17, 0.51, 26.05], [3.65, 6.17, 25.84], [-0.09, 4.88, 26.02], [3.68, 10.21, 25.65], [1.84, 1.34, 26.91], [2.06, 7.34, 26.4], [4.46, 5.34, 27.49], [0.16, 9.42, 27.22], [1.74, 4.78, 29.39], [4.75, 8.03, 29.86], [-0.19, 3.67, 39.36], [-0.29, 1.13, 39.4], [4.72, 2.68, 39.39], [3.42, 3.66, 37.44], [5.82, 4.57, 37.45], [1.01, 2.75, 37.45], [-0.19, 3.66, 35.36], [-0.2, 1.06, 35.39], [4.63, 2.74, 35.4], [3.38, 3.65, 33.07], [5.75, 4.67, 33.59], [0.98, 2.69, 33.39], [-0.4, 3.75, 31.47], [-0.37, 1.19, 31.23], [5.64, 2.01, 33.28], [3.64, 2.81, 27.27], [4.78, 5.2, 31.75], [2.34, 1.78, 31.64], [2.22, 7.19, 39.36], [2.12, 4.66, 39.4], [-0.09, 6.21, 39.39], [5.82, 7.19, 37.44], [1.01, 8.1, 37.45], [3.42, 6.28, 37.45], [2.22, 7.19, 35.36], [2.2, 4.58, 35.39], [-0.19, 6.27, 35.4], [5.69, 7.27, 33.07], [0.86, 8.04, 33.6], [3.39, 6.25, 33.38], [1.99, 7.28, 31.47], [1.26, 5.1, 33.1], [-0.14, 6.17, 31.55], [6.81, 7.06, 27.24], [0.07, 8.78, 31.77], [4.07, 5.71, 28.29], [4.62, 10.72, 39.36], [4.52, 8.19, 39.4], [2.31, 9.74, 39.39], [1.01, 10.72, 37.44], [3.41, 1.04, 37.45], [5.82, 9.81, 37.45], [4.62, 10.72, 35.36], [4.61, 8.11, 35.39], [2.22, 9.79, 35.4], [0.97, 10.73, 33.05], [3.33, 0.99, 33.48], [5.78, 9.87, 33.31], [4.46, 10.98, 31.24], [3.39, 8.75, 33.27], [2.24, 9.78, 31.16], [2.43, 9.59, 27.54], [4.02, 0.96, 28.92], [4.63, 2.81, 31.05]], "largest_force_eV_per_A": 0.283}, "notes_on_the_results": {"warnings": ["MgTe₂O₅'s bare levels, and so the dipole, are those of its partly filled plane, and may be far from a real surface's. So may the line-up, where the crystals hardly bond.", "The joined cell has rearranged, moving an atom of Te in MgTe₂O₅ by 3.4 Å and an atom of H in AcH₂ by 4.2 Å, and another search could end elsewhere.", "The crystals have begun to react or mix, and the values include that. These atoms have lost at least half of their shortest bonds to their own crystal, and are bonded to the other: 3 O of MgTe₂O₅ (from Te to Ac), 1 O of MgTe₂O₅ (from Te to H), 2 Te of MgTe₂O₅ (from O to Ac) and 3 Ac of AcH₂ (from H to O).", "In the joined cell, through much of the slab of AcH₂, some distances between neighbours have changed by about 1.4 Å beyond any strain, so it may no longer have the structure that is named.", "Relaxation hadn't settled in the joined cell (0.28 eV/Å)."]}, "run_times": ["structure search with the learned potential PET-MAD and D3 (166 atoms): 636 s on 16 vCPUs (AMD EPYC).", "r²SCAN+rVV10 potentials and edges of a bulk crystal in our DFT code (32 atoms): 8 s on 16 vCPUs (AMD EPYC).", "HSE06 band edges of a bulk crystal in our DFT code (32 atoms): 12 s on 60 vCPUs (AMD EPYC).", "r²SCAN+rVV10 relaxation of a slab in our DFT code, 4 runs (54 to 166 atoms): 72 to 4,324 s each on 16 vCPUs (AMD EPYC, Intel Xeon).", "r²SCAN+rVV10 single point of a slab in our DFT code (166 atoms): 1,366 s on 60 vCPUs (Intel Xeon).", "r²SCAN+rVV10 relaxation of a slab in our DFT code (112 atoms): 84 s on 16 vCPUs (AMD EPYC).", "r²SCAN+rVV10 single point of a slab in our DFT code (112 atoms): 230 s on 16 vCPUs (Intel Xeon).", "r²SCAN+rVV10 single point of a slab in our DFT code (54 atoms): 91 s on 16 vCPUs (AMD EPYC)."]}